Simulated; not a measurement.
{"series": "Paramagnetic pairs with a vacancy of O in hafnon, HfSiO₄, at the charge -1", "what_changes": "its partner (a small v is a vacancy)", "about": "These values are gathered from the members' own records, and the series may have further members that aren't given here. A pair of members is compared in the methods that have both. The methods disagree on it if two put it in opposite orders, each by more than any stated margin, and it's otherwise too close to tell if one is within that margin. Signs are counted likewise. A percentage is null where the mean size is within the margin. Agreement between methods doesn't show that they're right.", "quantities": [{"quantity": "the principal hyperfine coupling of ¹⁷⁷Hf, for the shell and along the axis where it's largest in HSE06, in MHz", "methods_and_checks": ["These are calculated by DFT in VASP, in HSE06, a dielectric-dependent PBE0, r²SCAN and PBEsol, all at HSE06's static structure, with no spin–orbit coupling. Even in the hybrids, a small isotropic part can be off by tens of per cent or more for that reason, as each record's tests on radicals show. Each cell has one k-point. For the same spin density a coupling goes as 1/S. Against measured couplings, HSE06's median error in size was 7% for nuclei other than transition-metal guests' own, which passed our check, and 39% for those, which missed it: d³ and d⁵ ions were too small, and the d⁷ and d⁸ ions of Co, Ni and Cu too large."], "members": [{"member": "Si_Hf, S = 1/2", "HSE06": 3.64, "DD-PBE0": 3.65, "r²SCAN": 3.98, "PBEsol": 4.67}, {"member": "Ti_Hf, S = 1/2", "note": "the PAW file's error in its metal's a is large", "HSE06": -1.82, "DD-PBE0": -1.74, "r²SCAN": -2.38, "PBEsol": -2.86}, {"member": "v_O, S = 1/2", "note": "never the lowest charge", "HSE06": 53.8, "DD-PBE0": 54.0, "r²SCAN": 53.5}, {"member": "v_Si, S = 1/2", "note": "never the lowest charge", "HSE06": -11.8, "DD-PBE0": -11.7, "r²SCAN": -11.2, "PBEsol": -8.67}]}, {"quantity": "the principal hyperfine coupling of ¹⁷O, for the shell and along the axis where it's largest in HSE06, in MHz", "methods_and_checks": ["These are calculated by DFT in VASP, in HSE06, a dielectric-dependent PBE0, r²SCAN and PBEsol, all at HSE06's static structure, with no spin–orbit coupling. Even in the hybrids, a small isotropic part can be off by tens of per cent or more for that reason, as each record's tests on radicals show. Each cell has one k-point. For the same spin density a coupling goes as 1/S. Against measured couplings, HSE06's median error in size was 7% for nuclei other than transition-metal guests' own, which passed our check, and 39% for those, which missed it: d³ and d⁵ ions were too small, and the d⁷ and d⁸ ions of Co, Ni and Cu too large."], "members": [{"member": "Si_Hf, S = 1/2", "HSE06": -107.0, "DD-PBE0": -107.0, "r²SCAN": -112.0, "PBEsol": -102.0}, {"member": "Ti_Hf, S = 1/2", "note": "the PAW file's error in its metal's a is large", "HSE06": 7.43, "DD-PBE0": 7.27, "r²SCAN": 4.56, "PBEsol": 9.29}, {"member": "v_O, S = 1/2", "note": "never the lowest charge", "HSE06": -23.2, "DD-PBE0": -23.3, "r²SCAN": -23.9, "PBEsol": -24.5}, {"member": "v_Si, S = 1/2", "note": "never the lowest charge", "HSE06": -322.0, "DD-PBE0": -325.0, "r²SCAN": -366.0, "PBEsol": -266.0}], "agreement": {"margin": 1.0, "all methods": {"on_each_member's_sign": {"agree": 4, "disagree": 0}, "on_each_pair's_order": {"agree": 6, "disagree": 0}}, "DD-PBE0 against HSE06": {"on_each_member's_sign": {"agree": 4, "disagree": 0}, "on_each_pair's_order": {"agree": 6, "disagree": 0}, "mean_difference": -0.815, "mean_absolute_difference_as_percent_of_the_mean_size": 0.7, "mean_absolute_difference_in_changes_between_members_as_percent_of_their_mean_size": 0.8}, "r²SCAN against HSE06": {"on_each_member's_sign": {"agree": 4, "disagree": 0}, "on_each_pair's_order": {"agree": 6, "disagree": 0}, "mean_difference": -13.1, "mean_absolute_difference_as_percent_of_the_mean_size": 11.4, "mean_absolute_difference_in_changes_between_members_as_percent_of_their_mean_size": 12.3}, "PBEsol against HSE06": {"on_each_member's_sign": {"agree": 4, "disagree": 0}, "on_each_pair's_order": {"agree": 6, "disagree": 0}, "mean_difference": 15.4, "mean_absolute_difference_as_percent_of_the_mean_size": 14.0, "mean_absolute_difference_in_changes_between_members_as_percent_of_their_mean_size": 16.3}}}, {"quantity": "the principal hyperfine coupling of ²⁹Si, for the shell and along the axis where it's largest in HSE06, in MHz", "methods_and_checks": ["These are calculated by DFT in VASP, in HSE06, a dielectric-dependent PBE0, r²SCAN and PBEsol, all at HSE06's static structure, with no spin–orbit coupling. Even in the hybrids, a small isotropic part can be off by tens of per cent or more for that reason, as each record's tests on radicals show. Each cell has one k-point. For the same spin density a coupling goes as 1/S. Against measured couplings, HSE06's median error in size was 7% for nuclei other than transition-metal guests' own, which passed our check, and 39% for those, which missed it: d³ and d⁵ ions were too small, and the d⁷ and d⁸ ions of Co, Ni and Cu too large."], "members": [{"member": "Si_Hf, S = 1/2", "HSE06": -2505.0, "DD-PBE0": -2521.0, "r²SCAN": -2477.0, "PBEsol": -2357.0}, {"member": "Ti_Hf, S = 1/2", "note": "the PAW file's error in its metal's a is large", "HSE06": 39.3, "DD-PBE0": 38.8, "r²SCAN": 47.2, "PBEsol": 48.3}, {"member": "v_O, S = 1/2", "note": "never the lowest charge", "HSE06": 86.3, "DD-PBE0": 89.4, "r²SCAN": 86.1, "PBEsol": 42.0}, {"member": "v_Si, S = 1/2", "note": "never the lowest charge", "HSE06": -31.0, "DD-PBE0": -30.8, "r²SCAN": -33.3, "PBEsol": -34.1}], "agreement": {"margin": 1.0, "all methods": {"on_each_member's_sign": {"agree": 4, "disagree": 0}, "on_each_pair's_order": {"agree": 5, "disagree": 1}}, "DD-PBE0 against HSE06": {"on_each_member's_sign": {"agree": 4, "disagree": 0}, "on_each_pair's_order": {"agree": 6, "disagree": 0}, "mean_difference": -3.3, "mean_absolute_difference_as_percent_of_the_mean_size": 0.7, "mean_absolute_difference_in_changes_between_members_as_percent_of_their_mean_size": 0.7}, "r²SCAN against HSE06": {"on_each_member's_sign": {"agree": 4, "disagree": 0}, "on_each_pair's_order": {"agree": 6, "disagree": 0}, "mean_difference": 8.35, "mean_absolute_difference_as_percent_of_the_mean_size": 1.4, "mean_absolute_difference_in_changes_between_members_as_percent_of_their_mean_size": 1.3}, "PBEsol against HSE06": {"on_each_member's_sign": {"agree": 4, "disagree": 0}, "on_each_pair's_order": {"agree": 5, "disagree": 1}, "mean_difference": 27.4, "mean_absolute_difference_as_percent_of_the_mean_size": 7.7, "mean_absolute_difference_in_changes_between_members_as_percent_of_their_mean_size": 7.5}}}]}